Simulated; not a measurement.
{"series": "The slip by 1/2[1 -1 0] on (1 1 0) in fluorite-type crystals", "what_changes": "the crystal", "about": "These values are gathered from the members' own records, and the series may have further members that aren't given here. A pair of members is compared in the methods that have both. The methods disagree on it if two put it in opposite orders, each by more than any stated margin, and it's otherwise too close to tell if one is within that margin. Signs are counted likewise. A percentage is null where the mean size is within the margin. Agreement between methods doesn't show that they're right.", "quantities": [{"quantity": "the highest energy on the straight path, in mJ/m²", "methods_and_checks": ["r²SCAN relaxed a member in the DFT code, with plane waves and PAW, and any other functional is a single point on that structure, scaled to its own volume but for HSE06 and TASK. The energy of slip hasn't been checked against measurements."], "members": [{"member": "CaF2", "r2SCAN": 1472.0, "HSE06": 1320.0, "PBEsol": 1328.0, "LDA": 1581.0}, {"member": "CoSi2", "r2SCAN": 1865.0, "PBEsol": 1800.0, "RPBE": 1547.0, "LDA": 1940.0}, {"member": "NiSi2", "r2SCAN": 1585.0, "PBEsol": 1600.0, "RPBE": 1330.0, "LDA": 1655.0}, {"member": "PtAl2", "r2SCAN": 1435.0, "PBEsol": 1380.0, "RPBE": 1238.0, "LDA": 1462.0}, {"member": "AuAl2", "r2SCAN": 1424.0, "PBEsol": 1358.0, "RPBE": 1117.0, "LDA": 1441.0}], "agreement": {"margin": 5.0, "all methods": {"on_each_member's_sign": {"agree": 5, "disagree": 0}, "on_each_pair's_order": {"agree": 8, "disagree": 2}}, "PBEsol against r2SCAN": {"on_each_member's_sign": {"agree": 5, "disagree": 0}, "on_each_pair's_order": {"agree": 8, "disagree": 2}, "mean_difference": -63.0, "mean_absolute_difference_as_percent_of_the_mean_size": 4.4, "mean_absolute_difference_in_changes_between_members_as_percent_of_their_mean_size": 31.9}, "LDA against r2SCAN": {"on_each_member's_sign": {"agree": 5, "disagree": 0}, "on_each_pair's_order": {"agree": 10, "disagree": 0}, "mean_difference": 59.6, "mean_absolute_difference_as_percent_of_the_mean_size": 3.8, "mean_absolute_difference_in_changes_between_members_as_percent_of_their_mean_size": 22.5}, "RPBE against r2SCAN": {"on_each_member's_sign": {"agree": 4, "disagree": 0}, "on_each_pair's_order": {"agree": 6, "disagree": 0}, "mean_difference": -269.0, "mean_absolute_difference_as_percent_of_the_mean_size": 17.1, "mean_absolute_difference_in_changes_between_members_as_percent_of_their_mean_size": 28.2}}}, {"quantity": "the highest energy on the path that relaxes sideways, in mJ/m²", "methods_and_checks": ["r²SCAN relaxed a member in the DFT code, with plane waves and PAW, and any other functional is a single point on that structure, scaled to its own volume but for HSE06 and TASK. The energy of slip hasn't been checked against measurements."], "members": [{"member": "CaF2", "r2SCAN": 1433.0, "HSE06": 1273.0, "PBEsol": 1283.0, "LDA": 1550.0}, {"member": "CoSi2", "r2SCAN": 1248.0, "PBEsol": 1183.0, "RPBE": 1060.0, "LDA": 1269.0}, {"member": "PtAl2", "r2SCAN": 860.0, "PBEsol": 834.0, "RPBE": 766.0, "LDA": 887.0}], "agreement": {"margin": 5.0, "all methods": {"on_each_member's_sign": {"agree": 3, "disagree": 0}, "on_each_pair's_order": {"agree": 3, "disagree": 0}}, "PBEsol against r2SCAN": {"on_each_member's_sign": {"agree": 3, "disagree": 0}, "on_each_pair's_order": {"agree": 3, "disagree": 0}, "mean_difference": -80.3, "mean_absolute_difference_as_percent_of_the_mean_size": 6.8, "mean_absolute_difference_in_changes_between_members_as_percent_of_their_mean_size": 21.6}, "LDA against r2SCAN": {"on_each_member's_sign": {"agree": 3, "disagree": 0}, "on_each_pair's_order": {"agree": 3, "disagree": 0}, "mean_difference": 55.0, "mean_absolute_difference_as_percent_of_the_mean_size": 4.7, "mean_absolute_difference_in_changes_between_members_as_percent_of_their_mean_size": 16.8}, "RPBE against r2SCAN": {"on_each_member's_sign": {"agree": 2, "disagree": 0}, "on_each_pair's_order": {"agree": 1, "disagree": 0}, "mean_difference": -141.0, "mean_absolute_difference_as_percent_of_the_mean_size": 13.4, "mean_absolute_difference_in_changes_between_members_as_percent_of_their_mean_size": 24.2}}}]}